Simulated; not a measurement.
{"film": "amorphous In–Ga–Zn oxide (In:Ga:Zn = 1:1:2)", "defect": "one added Cl", "series": "Added Cl atoms in amorphous In–Ga–Zn oxide (In:Ga:Zn = 1:1:2), from site to site", "method": "Plane-wave PAW DFT in our DFT code, at the one k-point (¼, ¼, ¼) and at the film's own fixed lattice. r²SCAN found the structures, with the middle of a smooth cutoff at 330 eV in the searches and then at 540 eV. HSE06, DD-PBE0 and HISS are single points at those structures, at 510 eV. DD-PBE0 has 1/ε∞ = 0.28 of exact exchange, by the film's calculated ε∞, and HISS is a double range-separated hybrid. An even number of electrons was relaxed without spin, and then tested for a lower magnetic state in r²SCAN, but not in the hybrids. \"HSE06, relaxed\" is no single point, but has each structure converged again in HSE06. At each charge DFT relaxed starting structures about the site. Where a first round of those gave a form of the wanted sort, with an even number of electrons, a learned potential proposed more. The lowest form of that sort was taken, which needn't be the lowest in the cell. Where hops were searched, it then settled, step by step, into any lower minimum that it reaches with its charge kept, either over less than 0.2 eV or, if that minimum is no hop away, by a way no higher than its lowest hop. The film wasn't annealed about it. Only the ion Cl⁻ was searched, between the film's atoms or in the place of an O that it pushes out. The first starts lay within about 3.5 Å of the chosen O, and were followed wherever they relaxed to. A hop moves the defect by over 1.5 Å, or changes which anions are bonded to each other. It keeps its charge all the way, and in r²SCAN has a barrier back of at least 0.15 eV. Ways on which the charge leaves for a band weren't aimed at, and don't count. A move of under 2.5 Å counts only if the ion both loses a metal and gains one. Changing places with an O was hardly searched. A hop may only cross the void that it's in, and leaving that can take several times as much, so the lowest doesn't show how mobile it is. A hop's barrier is r²SCAN's highest saddle over the start, with no zero-point energy or correction for images. Where it has several, those within 0.1 eV of that one were tested too, and some lower ones, as where its prefactor is large. Its rate adds the waiting time over any of them that lengthens the wait by a quarter or more in some method. An untested one may still be the slowest. A rate is along that one way, and counts no time in any minimum but the start. A hop's end may fall further. A single hop may be undone, so these aren't the activation energies of diffusion. Climbing-image nudged elastic bands (NEBs) ran towards the likeliest neighbouring minima. A saddle was sought at each hump, and any that converged was relaxed down both sides, until saddles, or NEBs with no hump, joined the two ends, or a few rounds had run. The lowest hops found are given, with each sort of end in turn. Rates are from harmonic transition-state theory with quantum modes and no thermal expansion, times Skodje and Truhlar's tunnelling factor for a parabolic barrier. A prefactor is one saddle's rate divided by exp(−barrier/kT), so it includes the zero-point energy, which the barrier leaves out. Every method's rate has r²SCAN's prefactor, in which any other mode within 15 cm⁻¹ of zero counts as 15. The modes are the whole cell's, at the lower cutoff. Structures and charges are r²SCAN's. A way that was still unjoined after a few rounds of NEBs was dropped, unless those put it under every joined hop, in which case more were run. In, Ga and Zn count as bonded to O, F or N within 2.65, 2.35 and 2.5 Å, and to Cl within 0.35 more. Two anions are bonded within 2.1 Å, or 2.3 with Cl. A metal's count of O leaves out an added O₂. Its bond to O is broken or made if it passes that length by 0.15 Å on both sides.", "film's_making": "The film is modelled by 8 cubic, periodic and stoichiometric cells of 162 atoms, with no surface and no hydrogen of their own. A learned potential cooled each from a melt, at 30 K/ps from 1,900 to 700 K, at no pressure. Most compositions were cooled more slowly, but those like this one then tend to crystallise. r²SCAN relaxed the cells to zero pressure, though a cube keeps a shear stress of about 1 GPa, and aged them: it put a vacancy (neutral, and +2) or a proton at each O, or a hydride beside each metal atom, relaxed, undid that and relaxed again, and kept any form that was over 0.04 eV lower with no O–O or metal–metal bond. A wider search can still find lower ones. A sputtered or ALD film isn't made so, and its structure may differ.", "known_errors": "At 14 sites of seven such defects in two compositions, r²SCAN's search was repeated with about twice the starts and paths. Two, of F and Cl in an O's place, found lower starts and hadn't ended. Of the others' 14 lowest barriers, eight stayed within 0.05 eV, and six fell, by 3 to 23%, so a lower hop is often missed. Converged again in cells four times as large, in r²SCAN at the lower cutoff, 13 barriers moved by 0.06 eV (root mean square; 4% of their mean), and one of them by about 20%. Another, which moves 26 atoms, didn't converge there. At the same structures, 94 r²SCAN barriers, none of them O₂'s, differed in VASP by 0.05 eV (root mean square; 4% of their mean), and the oxide ion's by 9%. Against the RPA at the same structures, 131 barriers of F, Cl, N₂ and the oxide ion differed by 8% in r²SCAN, 4% in HSE06, 5% in DD-PBE0 and 14% in HISS (root mean squares, over their mean of 1.3 eV). These defects' prefactors weren't tested, and nor was the harmonic approximation.", "lab_check": "We know of no measured barrier or rate that is surely this defect's, so these values are unchecked.", "cell": {"atoms": "In18 Ga18 Zn36 O90", "side_Å": 12.8, "film's_density_g/cm³": 5.67}, "site": "cell 6, site 116, an O that was chosen at random, apart from its cell's others", "charges": [{"charge": "−1", "start": {"it_is": "a chloride ion", "its_anions": [{"atom": "Cl", "its_metals_(and_how_many_O_each_has)": "Zn at 2.49 Å (3 O), Zn at 2.55 Å (4 O), Zn at 2.60 Å (4 O), In at 2.68 Å (5 O)", "Bader_charge_e": -0.69}]}, "search": "21 relaxations at neighbouring places, 35 NEBs and 25 saddles, some of which may be the same", "hops": [{"hop": "Cl moves to another place", "its_move_Å": 4.14, "its_metals": {"kept": "Zn", "lost": "InZn2", "gained": "Zn"}, "saddles_on_the_way": 3, "film's_change": {"furthest_move": "Cl by 4.14 Å", "move_over_0.5_Å": "1 Cl, 2 Zn, 8 O and 1 In", "bonds_broken": "3 In–O and 4 Zn–O", "bonds_made": "1 In–O and 5 Zn–O"}, "saddle": {"its_unstable_mode_moves_most": "Cl", "its_anions": [{"atom": "Cl", "its_metals_(and_how_many_O_each_has)": "Zn at 2.41 Å (4 O), Zn at 2.42 Å (3 O), Zn at 2.65 Å (4 O), Zn at 2.73 Å (4 O)", "Bader_charge_e": -0.69}], "atoms_within_3.5_Å_of_the_moving_Cl_xyz": "Cl 0.00 0.00 0.00; Zn -0.18 2.39 -0.24; Zn 2.12 -1.16 0.17; Zn -2.55 0.34 0.64; O 0.87 -2.51 -0.52; Zn -0.98 -2.52 0.33; O -1.63 2.02 0.94; O 1.30 1.97 -1.58; In -0.04 -1.98 -2.30; O -2.50 -1.49 0.93; O 3.13 -0.47 -1.45", "imaginary_wavenumber_cm⁻¹": 95}, "end": {"it_is": "a chloride ion", "its_anions": [{"atom": "Cl", "its_metals_(and_how_many_O_each_has)": "Zn at 2.33 Å (3 O), Zn at 2.42 Å (4 O)", "Bader_charge_e": -0.66}]}, "end_over_the_start_eV": {"r²SCAN": 0.48, "HSE06": 0.35, "DD-PBE0": 0.33, "HISS": 0.27, "HSE06, relaxed": 0.34}, "barrier_eV": {"r²SCAN": 1.8, "HSE06": 1.74, "DD-PBE0": 1.73, "HISS": 1.73, "HSE06, relaxed": 1.74}, "barrier's_range_across_methods": {"eV": 0.07, "percent_of_their_mean": 4}, "zero-point_change_eV": 0.04, "rates": {"100 °C": {"prefactor_THz": 0.63, "log10_of_the_rate_per_second": {"r²SCAN": -12.5, "HSE06": -11.7, "DD-PBE0": -11.6, "HISS": -11.6, "HSE06, relaxed": -11.7}, "range_in_decades": 0.9}, "250 °C": {"prefactor_THz": 0.78, "log10_of_the_rate_per_second": {"r²SCAN": -5.4, "HSE06": -4.8, "DD-PBE0": -4.8, "HISS": -4.8, "HSE06, relaxed": -4.9}, "range_in_decades": 0.6}, "400 °C": {"prefactor_THz": 0.86, "log10_of_the_rate_per_second": {"r²SCAN": -1.5, "HSE06": -1.1, "DD-PBE0": -1.0, "HISS": -1.0, "HSE06, relaxed": -1.1}, "range_in_decades": 0.5}}}, {"hop": "Cl moves to another place", "its_move_Å": 3.56, "its_metals": {"kept": "none", "lost": "InZn3", "gained": "InZn2"}, "saddles_on_the_way": 4, "film's_change": {"furthest_move": "Cl by 3.56 Å", "move_over_0.5_Å": "1 Cl, 7 O, 6 Zn and 1 Ga", "bonds_broken": "2 In–O, 1 Ga–O and 7 Zn–O", "bonds_made": "3 In–O, 1 Ga–O and 5 Zn–O"}, "saddle": {"its_unstable_mode_moves_most": "O", "its_anions": [{"atom": "Cl", "its_metals_(and_how_many_O_each_has)": "Zn at 2.29 Å (4 O), In at 2.56 Å (5 O), Zn at 2.62 Å (2 O), Zn at 2.67 Å (3 O)", "Bader_charge_e": -0.66}], "moving_O's_metals": "Zn at 1.81 Å (4 O), Zn at 1.88 Å (4 O), Zn at 1.99 Å (4 O)", "atoms_within_3.5_Å_of_the_moving_O_xyz": "O 0.00 0.00 0.00; Zn 0.72 0.41 1.60; Zn -1.50 0.76 -0.84; Zn 0.70 -1.19 -1.43; O -0.67 -0.02 -2.51; Cl 0.10 -2.76 0.13; O -2.10 2.10 0.45; O 2.39 1.52 1.20; O 2.67 -1.04 -1.27; O 1.66 2.05 -1.76; Ga 0.70 1.13 -3.02; In 3.17 0.99 -0.65; Zn -3.11 -1.43 -0.23; O 0.16 1.76 2.94; Zn -1.42 -2.29 2.21", "imaginary_wavenumber_cm⁻¹": 66}, "end": {"it_is": "a chloride ion", "its_anions": [{"atom": "Cl", "its_metals_(and_how_many_O_each_has)": "Zn at 2.32 Å (4 O), Zn at 2.66 Å (3 O), In at 2.70 Å (5 O)", "Bader_charge_e": -0.69}]}, "end_over_the_start_eV": {"r²SCAN": 2.18, "HSE06": 2.21, "DD-PBE0": 2.24, "HISS": 2.32}, "barrier_eV": {"r²SCAN": 2.36, "HSE06": 2.43, "DD-PBE0": 2.46, "HISS": 2.57, "HSE06, relaxed": 2.42}, "barrier's_range_across_methods": {"eV": 0.21, "percent_of_their_mean": 9}, "zero-point_change_eV": -0.03, "rates": {"100 °C": {"prefactor_THz": 140.0, "log10_of_the_rate_per_second": {"r²SCAN": -17.8, "HSE06": -18.6, "DD-PBE0": -19.1, "HISS": -20.6, "HSE06, relaxed": -18.5}, "range_in_decades": 2.8}, "250 °C": {"prefactor_THz": 140.0, "log10_of_the_rate_per_second": {"r²SCAN": -8.6, "HSE06": -9.2, "DD-PBE0": -9.6, "HISS": -10.7, "HSE06, relaxed": -9.2}, "range_in_decades": 2.0}, "400 °C": {"prefactor_THz": 130.0, "log10_of_the_rate_per_second": {"r²SCAN": -3.6, "HSE06": -4.0, "DD-PBE0": -4.3, "HISS": -5.1, "HSE06, relaxed": -4.0}, "range_in_decades": 1.6}}, "notes": ["At the end, relaxing in HSE06 led to another structure, with a move of 0.7 Å, so that has no value.", "Much of the cell rearranges on the way, so its barrier and prefactor may depend strongly on the cell's size."]}], "barriers_of_the_other_hops_that_were_found,_in_r²SCAN_at_the_lower_cutoff_eV": [2.6, 2.8, 2.94]}], "note_on_the_runs": "A run of rough relaxations has up to four, with the time of all and the steps of the longest.", "run_times": ["rough r²SCAN relaxations of a search, in our DFT code, 6 runs (163 atoms): 188 to 1,073 s each on 4 vCPUs (AMD EPYC, Intel Xeon).", "rough r²SCAN bands, with their saddles and descents, in our DFT code, 35 runs (163 atoms): 446 to 5,191 s each on 4 vCPUs (AMD EPYC, Intel Xeon).", "r²SCAN saddle search and single point, in our DFT code, 2 runs (163 atoms): 266 to 411 s each on 8 vCPUs (AMD EPYC, Intel Xeon).", "single points in HSE06, DD-PBE0, HISS, with the search for lower states, in our DFT code, 4 runs (163 atoms): 42 to 61 s each on one H100.", "HSE06 saddle search and single point, in our DFT code, 2 runs (163 atoms): 29 to 35 s each on one H100.", "r²SCAN relaxation and single point, in our DFT code, 2 runs (163 atoms): 223 to 230 s each on 8 vCPUs (AMD EPYC).", "HSE06 relaxation and single point, in our DFT code, 2 runs (163 atoms): 25 to 29 s each on one H100.", "the whole cell's rough r²SCAN force constants, by finite differences, in our DFT code, 3 runs (163 atoms): 172 to 201 s each on one H100."]}